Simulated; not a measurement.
{"series": "Adsorption of the disubstituted silanes, SiH2X2, on bare monoclinic ZrO₂(-111)", "what_changes": "the group X", "about": "These values are gathered from the members' own records, and the series may have further members that aren't given here. A pair of members is compared in the methods that have both. The methods disagree on it if two put it in opposite orders, each by more than any stated margin, and it's otherwise too close to tell if one is within that margin. Signs are counted likewise. A percentage is null where the mean size is within the margin. Agreement between methods doesn't show that they're right.", "quantities": [{"quantity": "adsorption energy, in eV", "methods_and_checks": ["Plane-wave PAW DFT, with one adsorbate in a periodic slab's cell. A learned potential proposed the poses, r²SCAN+rVV10 relaxed the best, and the other functionals took its lowest structure, which they relaxed again on metals and left as it was elsewhere, so another form may be lower in them. Each value is for the lowest structure found in which the adsorbate stays whole, counted from the clean slab and the free adsorbate, and is negative for binding. A member that reacted in every start, or in effect in its lowest structure, is missing. Reactions weren't searched for and no barrier was calculated, so a member with no remark on a lower product may be only metastable too. Members can also differ in their cell, as each one's coverage shows, and unlike surfaces in their slab's thickness and in how fully they're ended."], "members": [{"member": "SiH2Cl2", "note": "0.8 per nm²; Si bonded to the surface's O at 1.64 Å; the search also met a lower product of a reaction, at -2.72 eV in r²SCAN+rVV10; its class is unchecked against measurements", "r²SCAN+rVV10": -1.53, "rev-vdW-DF2": -1.21, "RPBE-D3": -1.02, "HSE06-D3": -1.76, "ωB97M-V": -1.6}, {"member": "SiH2I2", "note": "0.8 per nm²; I bonded to the surface's Zr at 3.01 Å, with 1 I–Si bond much stretched; the search also met a lower product of a reaction, at -2.89 eV in r²SCAN+rVV10; its class is unchecked against measurements; its own record has a doubt", "r²SCAN+rVV10": -1.95, "rev-vdW-DF2": -1.57, "RPBE-D3": -1.48, "HSE06-D3": -2.39, "ωB97M-V": -2.12}, {"member": "SiH2(NMe2)2", "note": "0.8 per nm²; N bonded to the surface's Zr at 2.42 Å; its class is unchecked against measurements", "r²SCAN+rVV10": -2.21, "rev-vdW-DF2": -1.81, "RPBE-D3": -1.74, "HSE06-D3": -2.48, "ωB97M-V": -2.36}, {"member": "SiH2(NEt2)2", "note": "0.8 per nm²; Si bonded to the surface's O at 1.72 Å; its class is unchecked against measurements", "r²SCAN+rVV10": -2.03, "rev-vdW-DF2": -1.59, "RPBE-D3": -1.61, "HSE06-D3": -2.42, "ωB97M-V": -2.18}, {"member": "SiH2(NHtBu)2", "note": "0.8 per nm²; Si bonded to the surface's O at 1.73 Å, hydrogen-bonded; its class is unchecked against measurements", "r²SCAN+rVV10": -2.35, "rev-vdW-DF2": -1.94, "RPBE-D3": -1.95, "HSE06-D3": -2.76, "ωB97M-V": -2.51}], "agreement": {"margin": 0.05, "all methods": {"on_each_member's_sign": {"agree": 5, "disagree": 0}, "on_each_pair's_order": {"agree": 9, "disagree": 0, "too_close_to_tell": 1}}, "rev-vdW-DF2 against r²SCAN+rVV10": {"on_each_member's_sign": {"agree": 5, "disagree": 0}, "on_each_pair's_order": {"agree": 9, "disagree": 0, "too_close_to_tell": 1}, "mean_difference": 0.39, "mean_absolute_difference_as_percent_of_the_mean_size": 19.4, "mean_absolute_difference_in_changes_between_members_as_percent_of_their_mean_size": 14.2}, "RPBE-D3 against r²SCAN+rVV10": {"on_each_member's_sign": {"agree": 5, "disagree": 0}, "on_each_pair's_order": {"agree": 10, "disagree": 0}, "mean_difference": 0.454, "mean_absolute_difference_as_percent_of_the_mean_size": 22.5, "mean_absolute_difference_in_changes_between_members_as_percent_of_their_mean_size": 14.2}, "HSE06-D3 against r²SCAN+rVV10": {"on_each_member's_sign": {"agree": 5, "disagree": 0}, "on_each_pair's_order": {"agree": 9, "disagree": 0, "too_close_to_tell": 1}, "mean_difference": -0.348, "mean_absolute_difference_as_percent_of_the_mean_size": 17.3, "mean_absolute_difference_in_changes_between_members_as_percent_of_their_mean_size": 29.5}, "ωB97M-V against r²SCAN+rVV10": {"on_each_member's_sign": {"agree": 5, "disagree": 0}, "on_each_pair's_order": {"agree": 10, "disagree": 0}, "mean_difference": -0.14, "mean_absolute_difference_as_percent_of_the_mean_size": 7.0, "mean_absolute_difference_in_changes_between_members_as_percent_of_their_mean_size": 11.1}}}]}